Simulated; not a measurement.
{"formula": "FrCmS2", "space_group": "R-3m", "property": "magnetic ordering temperature, exchange couplings and magnons", "method": {"name": "r²SCAN+rVV10 fit to collinear orders' energies, with a classical Monte Carlo", "program": "The DFT code and UppASD 6.0.2", "known_error": "Our tests had too few crystals with such spins to give its error."}, "notes": ["These values belong to the calculated collinear order, which may well not be the real one, and another order would have others.", "The couplings are from the energies of collinear orders, with the relaxed crystal held. 14 runs were made, in cells of up to 16 atoms. The k-meshes have 24 to 49 points.", "The Curie–Weiss temperature is much rougher than an ordering temperature, and can have the wrong sign where couplings compete.", "With the same couplings, quantum spins S would have mean-field and Curie–Weiss temperatures (S + 1)/S times as large as these classical ones.", "The remaining notes are on the crystal's structure and ground state.", "Nearly all the compounds of Cm and Fr from which the hull is built are copies of like elements' compounds, so a missing competing phase is likelier than usual.", "The gap in r²SCAN+rVV10 is typically 20 to 30% too narrow, by our tests.", "With spin–orbit coupling a gap in r²SCAN+rVV10 is usually too narrow, so it needn't be nearer the real one than the gap without.", "r²SCAN+rVV10 can choose the wrong magnetic order, or give one to a crystal that really has none."], "caution": "Some of these results are doubtful; see the notes after them.", "structure": {"cell": {"a": 4.161, "c": 24.568}, "sites": [["Fr", "3a", 0, 0, 0], ["Cm", "3b", 0, 0, 0.5], ["S", "6c", 0, 0, 0.2272]], "relaxed_in": "r²SCAN+rVV10", "starting_structure": "a guess, made by putting other elements into another crystal's structure, with its cell estimated from like compounds, by learned potentials and a fit to DFT's volumes"}, "values": {"neel_temperature_K": null}, "ground_state": {"method": "r²SCAN+rVV10", "program": "dft", "energy_above_hull_meV_per_atom": 0, "magnetic_order": "antiferromagnetic"}, "notes_on_the_results": {"notes": ["Because of the f moments of Cm, none of the figures below is given as a value.", "They are fitted to E = −Σ J e·e over pairs of unit vectors, so a positive J favours parallel spins. There are 4 couplings, out to 8.5 Å, which take in those of longer bonds. Of the couplings, 2 are too small to tell from none, and taken as none. The fit misses the energies by 0.06 meV per spin, where those energies span 9.4 meV per spin. The spins are Cm 7.0 μB, by the orders' net moments. Spin–orbit coupling is left out, and the functional describes the f moments of Cm badly, so what follows may be far from the truth.", "The chief couplings in meV, each with the first atom's number of such neighbours and how their spins lie: Cm–Cm −2.30 (6 at 4.16 Å, 67% opposed), −0.03 (6 at 8.32 Å, parallel).", "All of one atom's couplings add up to: Cm +4.39 meV. In such a sum each counts as positive where it favours this order. In the model, parallel spins lie 9.2 meV per spin above this order, with the structure held.", "Cooled in UppASD, the model ends in a spiral or canted state, 1.3 meV per spin below this order. That gain is 37.3% of the cooled state's energy. In that state the Cm–Cm pairs at 4.16 Å that are parallel in this order have a mean cosine of −0.50, and the Cm–Cm pairs at 4.16 Å that are opposed in this order have a mean cosine of −0.50.", "In a classical Monte Carlo (UppASD) the cooled state orders at 8.6 K, against 27 K in mean field. That state isn't the collinear order that was calculated. In one direction its order has next to no stiffness, since its layers or chains are hardly coupled or since couplings cancel, and a lone layer or chain of such spins never quite orders. So the Monte Carlo's figure is only an estimate: the temperature at which the order spreads across the finite sample that was simulated, or across one of its layers. Whether and where the real crystal orders would depend on its anisotropy and on quantum fluctuations, which are left out. The Curie–Weiss temperature is −54 K for these classical spins."]}, "run_times": {"this_property": ["r²SCAN+rVV10 single point, 6 runs (8 atoms, spin-polarised): from 33 s (49 k-points) to 77 s (48 k-points) on 4 vCPUs (Intel Xeon), summing to 5.0 min.", "r²SCAN+rVV10 single point, 8 runs (16 atoms, 24 k-points, spin-polarised): 34 to 66 s each on 16 vCPUs (Intel Xeon), summing to 6.1 min.", "UppASD, classical Heisenberg Monte Carlo temperature scan with the model's ground state (2 spins and 12 couplings per cell, supercells of some thousands of spins): 1.7 min on 16 vCPUs (AMD EPYC).", "Together these used 2.4 vCPU-hours."]}}